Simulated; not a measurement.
{"material": "P6₃/mcm Ti₅Si₃(10-10) on F-43m AlSb(110)", "family": "metals on semiconductors and insulators", "design": {"substrate": "AlSb", "film": "Ti5Si3", "fit": 1}, "method": "One abrupt interface between two stoichiometric slabs in vacuum, at 0 K, with the film strained to the substrate. Indices are on the axes of each space group's standard setting. Each crystal was relaxed beforehand in r²SCAN+rVV10 in VASP. The learned potential PET-MAD ranked its faces and endings, and with D3 chose the arrangement, and but for magnetic metals and some other magnets set the film's thinning and inner displacements and each slab's far face, which DFT holds as they are. r²SCAN+rVV10 in our DFT code (PAW, 480 eV, dipole correction) relaxed up to 6 Å on each side of the interface, and the same atoms of each slab alone, for up to three pairs of endings. The values are those of the pair with the highest work of separation less the cost of its two cuts, which is the potential's less what the bare slabs gain in DFT. Band edges are those of the unstrained bulk crystals in HSE06, plus any spin–orbit shift from r²SCAN in VASP, lined up by the atoms' potentials in each slab's middle, and followed to the interface along any field there.", "check_against_measurements": {"summary": "The barriers were compared with published measurements on 249 pairs, whatever face was measured and with a pair's two barriers related by its measured gap, and were 0.45 eV off for electrons and 0.53 for holes (root mean square), with the largest misses on wide gaps. Their differences between two substrates under one metal beat predicting none, though for electrons only narrowly without the gaps of over 5 eV, but those between two metals on one substrate didn't: they were 0.44 eV off against 0.38, though 70% of those measured at 0.2 eV or more had the right sign. The works were compared with those of 62 pairs, mostly from liquid drops on ceramics or glass and then raised by 28% (the median by which the solid metals' calculated surface energies exceed their liquids' measured surface tensions), and were 0.76 J/m² too high on average, most of all on nitrides, SiC and diamond, and their differences were worse than predicting none (1.04 against 0.54 J/m²). The dipole is unchecked. Where two metals' barriers were calculated to differ by 0.65 eV or more, the measured difference was typically a third of that, so a ranking of metals is the calculation's, and may not hold in real contacts. The 25 electron barriers that were calculated at 0.6 eV or less, with 1.5 eV or more for holes, were 0.5 eV too low on average. About a fifth of the library was added after this comparison: most of its magnets, ordered alloys and semimetals, every crystal of over 24 atoms, and those with Pr, Nd or a noble gas. Eleven electron barriers with those metals, seven of them Cr's, were then 0.77 eV off, or 0.43 without Cr on BN, which was 2.2 eV too low. Three more were stopped unfinished.", "properties": {"electron barrier": {"bar": "missed, with an error in a change of substrate of 0.63 eV, against a bar of 0.40 and 1.31 for predicting no change", "least_change_taken_as_resolved": "0.65 eV"}, "hole barrier": {"bar": "missed, with an error in a change of substrate of 0.80 eV, against a bar of 0.40 and 1.71 for predicting no change", "least_change_taken_as_resolved": "0.8 eV"}}, "failed": {"a barrier's change between two metals on one substrate": "an error of 0.44 eV, against a bar of 0.40 and 0.38 for predicting no change", "work of separation": "an error in a change of 1.04 J/m², against a bar of 0.45 and 0.54 for predicting no change"}}, "known_limit": "Against measurements of liquid metals on crystals with a gap, this method's works of separation did worse than predicting no change. They are those of ideal, clean faces, and can be many times the measured ones, above all on diamond, SiC and nitrides. Our DFT code often warns that a k-mesh, which is shifted off Γ, lacks the crystal's symmetry. For 107 bulk crystals with that warning, the HSE06 gaps were within 0.1 eV of VASP's. Its effect on the slabs is untested.", "warnings": ["Nothing tests how far the two crystals would react in time, or whether this interface could be grown. Other faces, endings or oxygen contents can give very different values."], "caution": "Some of these results are doubtful; see the notes after them.", "substrate": {"formula": "AlSb", "space_group": "F-43m", "lattice_lengths_A": [6.165, 6.165, 6.165], "face": "(110)", "cells_in_the_ending": 1, "outer_planes_before_relaxing": "AlSb, AlSb at 2.2 Å", "on_the_relaxed_bare_face": "each element's outermost atom lies at a depth of 0.0 Å for Sb and 0.8 Å for Al", "hse06_gap_eV": 1.55, "r2scan_rvv10_gap_without_spin_orbit_coupling_eV": 1.45, "spin_orbit_coupling_included": true, "bare_ionisation_energy_eV": 5.07, "bare_electron_affinity_eV": 3.51}, "film": {"formula": "Ti5Si3", "space_group": "P6_3/mcm", "lattice_lengths_A": [7.44, 7.44, 5.104], "face": "(10-10)", "cells_in_the_ending": 1, "outer_planes_before_relaxing": "Ti₂, Ti₂ at 0.5 Å, Si₂ at 0.9 Å, Si₂ at 2.3 Å", "on_the_relaxed_bare_face": "each element's outermost atom lies at a depth of 0.0 Å for Ti and 0.3 Å for Si", "note": "The lattice lengths are the unstrained crystal's, and the bare levels the strained film's.", "bare_work_function_eV": 3.73}, "fit": "2 cells of Ti₅Si₃(10-10) on 3 of AlSb(110), with [1-210] along [1-1-2], in 80.6 Å² and 130 atoms; the film is strained by +4.6% and +1.5% in the plane and −1.4% along its normal", "values": {"electron_barrier_eV": 1.1, "hole_barrier_eV": 0.45, "work_of_separation_J_per_m2": 2.2, "shortest_distance_across_A": 2.47, "interface_dipole_eV": -0.89}, "standard_errors": {}, "definitions": {"electron_barrier_eV": "The substrate's conduction edge less the Fermi level.", "hole_barrier_eV": "The Fermi level less the substrate's valence edge.", "work_of_separation_J_per_m2": "The energy to part the interface into two relaxed slabs, with the film still strained.", "shortest_distance_across_A": "The shortest distance between an atom of the substrate and one of the film.", "interface_dipole_eV": "How far joining raises the film's levels against the substrate's, from where a common vacuum level puts them."}, "search": ["the learned potential PET-MAD, with D3's dispersion, relaxed 30 placings of 3 pairs of endings, and has a work of separation of 2.25 J/m² for this one", "AlSb ends, before relaxing and in one cell of its face, in AlSb, AlSb at 2.2 Å", "Ti₅Si₃ ends, before relaxing and in one cell of its face, in Ti₂, Ti₂ at 0.5 Å, Si₂ at 0.9 Å, Si₂ at 2.3 Å"], "other_endings": ["in the same DFT with Ti₅Si₃ ending in Ti₂Si₂, Ti₂ at 1.6 Å, Ti₂ at 2.1 Å, Si₂ at 2.5 Å, which ranks 0.48 J/m² behind: electron barrier 1.01 eV, hole barrier 0.54 eV, dipole −0.53 eV and work of separation 1.76 J/m², with a bare work function of 3.99 eV for Ti₅Si₃ and Si–Al nearest across (its joined cell's furthest atom, of Sb, moved 1.97 Å; less sure, for a rearranged joined cell)", "in the same DFT with Ti₅Si₃ ending in Si₂, Ti₂ at 0.4 Å, Ti₂ at 0.9 Å, Ti₂Si₂ at 2.5 Å, which ranks 0.54 J/m² behind: electron barrier 0.58 eV, hole barrier 0.98 eV, dipole +0.60 eV and work of separation 1.78 J/m², with a bare work function of 4.70 eV for Ti₅Si₃ and Si–Al nearest across (its joined cell's furthest atom, of Al, moved 1.43 Å; less sure, for a rearranged joined cell)"], "bonding": "shortest distance across 2.47 Å (Si–Al, the film's atom first); contacts within 1.17 times their covalent radii and 0.7 Å of both atoms' shortest: Si–Al 2.5 per nm² at 2.47–2.53 Å, Ti–Al 9.9 per nm² at 2.68–3.14 Å, Ti–Sb 9.9 per nm² at 2.69–3.01 Å", "structure": {"cell_A": [[4.359, 6.165, 0.0], [-8.719, 6.165, 0.0], [0.0, 0.0, 48.0]], "symbols": "Al Sb Al Sb Al Sb Al Sb Al Sb Al Sb Al Sb Al Sb Al Sb Al Sb Al Sb Al Sb Al Sb Al Sb Al Sb Al Sb Al Sb Al Sb Al Sb Al Sb Al Sb Al Sb Al Sb Al Sb Al Sb Al Sb Al Sb Al Sb Al Sb Al Sb Al Sb Al Sb Al Sb Ti Ti Si Si Ti Ti Ti Ti Si Si Si Si Ti Ti Ti Ti Ti Ti Si Si Ti Ti Ti Ti Si Si Si Si Ti Ti Ti Ti Ti Ti Si Si Ti Ti Ti Ti Si Si Si Si Ti Ti Ti Ti Ti Ti Si Si Ti Ti Ti Ti Si Si Si Si Ti Ti Ti Ti", "substrate_atoms": 66, "positions_from_the_learned_potential_A": [[-4.37, 6.65, 7.35], [-2.18, 7.9, 6.54], [-2.18, 9.22, 8.87], [-4.36, 10.77, 9.01], [-4.36, 6.19, 11.17], [-2.18, 7.74, 11.13], [-2.18, 9.25, 13.33], [-4.36, 10.79, 13.33], [-4.36, 6.17, 15.51], [-2.18, 7.71, 15.51], [-2.18, 9.25, 17.69], [-4.36, 10.79, 17.69], [-4.36, 6.17, 19.87], [-2.18, 7.71, 19.87], [-2.18, 9.25, 22.05], [-4.36, 10.79, 22.05], [-4.38, 6.21, 24.2], [-2.18, 7.69, 24.2], [-2.18, 9.32, 26.27], [-4.34, 10.87, 26.52], [-4.35, 4.36, 29.04], [-1.84, 8.01, 28.56], [-0.01, 0.49, 7.35], [-6.54, 7.9, 6.54], [-6.54, 9.22, 8.87], [0.0, 4.61, 9.01], [-0.0, 0.02, 11.17], [-6.54, 7.74, 11.13], [-6.54, 9.25, 13.33], [0.0, 4.62, 13.33], [0.0, 0.0, 15.51], [-6.54, 7.71, 15.51], [-6.54, 9.25, 17.69], [0.0, 4.62, 17.69], [-8.72, 6.17, 19.87], [-6.54, 7.71, 19.87], [2.18, 3.08, 22.05], [0.0, 4.62, 22.05], [-4.32, 12.27, 24.26], [-6.56, 7.72, 24.2], [2.21, 3.19, 26.29], [-0.05, 4.6, 26.45], [0.02, 0.08, 28.85], [-6.49, 7.74, 28.33], [-0.01, 6.65, 7.35], [-2.18, 1.73, 6.54], [-2.18, 3.06, 8.87], [-4.36, 4.61, 9.01], [-0.0, 6.19, 11.17], [-2.18, 1.57, 11.13], [-2.18, 3.08, 13.33], [-4.36, 4.62, 13.33], [0.0, 6.17, 15.51], [-2.18, 1.54, 15.51], [-2.18, 3.08, 17.69], [-4.36, 4.62, 17.69], [0.0, 6.17, 19.87], [-2.18, 1.54, 19.87], [-2.18, 3.08, 22.05], [-4.36, 4.62, 22.05], [-0.02, 6.14, 24.25], [2.2, 7.61, 24.15], [-2.23, 3.03, 26.23], [-4.34, 4.6, 26.33], [-0.18, 5.72, 28.92], [1.93, 7.72, 28.47], [0.19, 5.83, 41.41], [-0.09, 0.81, 41.41], [1.67, 7.91, 41.46], [2.8, 4.9, 41.46], [-1.58, 3.32, 39.88], [1.69, 3.32, 39.88], [-4.31, 11.03, 39.35], [2.23, 6.4, 39.35], [0.29, 1.34, 39.01], [-0.18, 5.3, 39.0], [-2.36, 2.23, 37.62], [2.46, 4.42, 37.62], [-6.49, 7.95, 37.26], [0.05, 3.32, 37.26], [3.86, 6.39, 36.73], [0.61, 6.42, 36.73], [-2.09, 2.59, 35.14], [2.19, 4.05, 35.16], [-0.56, 4.77, 35.15], [0.67, 1.87, 35.14], [0.61, 6.44, 33.61], [3.85, 6.37, 33.61], [-6.49, 7.95, 32.99], [0.04, 3.32, 33.02], [2.4, 4.45, 32.69], [-2.37, 2.2, 32.65], [-0.16, 5.33, 31.34], [0.25, 1.33, 31.31], [-4.32, 10.99, 31.16], [2.24, 6.37, 30.85], [1.68, 3.36, 30.48], [-1.69, 3.41, 30.48], [-4.17, 8.92, 41.41], [-4.45, 3.9, 41.41], [-2.69, 11.0, 41.46], [-1.56, 7.98, 41.46], [-5.94, 6.41, 39.88], [-2.67, 6.4, 39.88], [0.05, 7.95, 39.35], [-2.13, 9.49, 39.35], [-4.07, 4.43, 39.01], [-4.54, 8.38, 39.0], [-6.72, 5.31, 37.62], [-1.9, 7.5, 37.62], [-2.13, 4.86, 37.26], [-4.31, 6.41, 37.26], [-0.5, 9.48, 36.73], [-3.75, 9.5, 36.73], [-6.45, 5.68, 35.17], [-2.15, 7.14, 35.14], [-4.93, 7.86, 35.15], [-3.69, 4.96, 35.16], [-3.74, 9.5, 33.61], [-0.51, 9.44, 33.64], [-2.12, 4.86, 33.03], [-4.3, 6.42, 33.04], [-1.87, 7.51, 32.65], [-6.68, 5.27, 32.72], [-4.52, 8.37, 31.26], [-4.08, 4.39, 31.44], [0.08, 7.98, 30.83], [-2.11, 9.51, 30.92], [-2.64, 6.33, 30.5], [-5.98, 6.32, 30.49]], "relaxed_positions_A": [[-4.37, 6.65, 7.35], [-2.18, 7.9, 6.54], [-2.18, 9.22, 8.87], [-4.36, 10.77, 9.01], [-4.36, 6.19, 11.17], [-2.18, 7.74, 11.13], [-2.18, 9.25, 13.33], [-4.36, 10.79, 13.33], [-4.36, 6.17, 15.51], [-2.18, 7.71, 15.51], [-2.18, 9.25, 17.69], [-4.36, 10.79, 17.69], [-4.36, 6.17, 19.87], [-2.18, 7.71, 19.87], [-2.18, 9.25, 22.05], [-4.36, 10.79, 22.05], [-4.38, 6.19, 24.22], [-2.2, 7.68, 24.18], [-2.19, 9.29, 26.26], [-4.37, 10.81, 26.47], [-4.13, 4.71, 29.01], [-1.95, 8.07, 28.62], [-0.01, 0.49, 7.35], [-6.54, 7.9, 6.54], [-6.54, 9.22, 8.87], [0.0, 4.61, 9.01], [-0.0, 0.02, 11.17], [-6.54, 7.74, 11.13], [-6.54, 9.25, 13.33], [0.0, 4.62, 13.33], [0.0, 0.0, 15.51], [-6.54, 7.71, 15.51], [-6.54, 9.25, 17.69], [0.0, 4.62, 17.69], [-8.72, 6.17, 19.87], [-6.54, 7.71, 19.87], [2.18, 3.08, 22.05], [0.0, 4.62, 22.05], [-4.35, 12.28, 24.25], [-6.57, 7.7, 24.19], [2.17, 3.13, 26.3], [-0.08, 4.58, 26.44], [-0.02, -0.18, 28.86], [-6.79, 7.81, 28.43], [-0.01, 6.65, 7.35], [-2.18, 1.73, 6.54], [-2.18, 3.06, 8.87], [-4.36, 4.61, 9.01], [-0.0, 6.19, 11.17], [-2.18, 1.57, 11.13], [-2.18, 3.08, 13.33], [-4.36, 4.62, 13.33], [0.0, 6.17, 15.51], [-2.18, 1.54, 15.51], [-2.18, 3.08, 17.69], [-4.36, 4.62, 17.69], [0.0, 6.17, 19.87], [-2.18, 1.54, 19.87], [-2.18, 3.08, 22.05], [-4.36, 4.62, 22.05], [-0.04, 6.14, 24.25], [2.18, 7.61, 24.16], [-2.24, 2.99, 26.28], [-4.35, 4.58, 26.34], [-0.44, 5.77, 28.84], [1.9, 7.68, 28.54], [0.22, 5.87, 41.5], [-0.05, 0.85, 41.51], [1.7, 7.95, 41.55], [2.83, 4.93, 41.55], [-1.55, 3.36, 39.97], [1.72, 3.36, 39.97], [-4.27, 11.06, 39.45], [2.26, 6.44, 39.45], [0.32, 1.38, 39.1], [-0.15, 5.34, 39.1], [-2.32, 2.26, 37.72], [2.49, 4.45, 37.72], [-6.46, 7.98, 37.36], [0.08, 3.36, 37.36], [3.89, 6.43, 36.82], [0.64, 6.45, 36.83], [-2.06, 2.63, 35.21], [2.18, 4.09, 35.25], [-0.54, 4.82, 35.23], [0.7, 1.89, 35.23], [0.61, 6.45, 33.64], [3.86, 6.42, 33.69], [-6.48, 7.97, 33.06], [0.07, 3.36, 33.09], [2.45, 4.48, 32.8], [-2.34, 2.23, 32.71], [-0.12, 5.34, 31.32], [0.25, 1.38, 31.35], [-4.26, 11.04, 31.3], [2.3, 6.41, 30.92], [1.8, 3.36, 30.59], [-1.7, 3.43, 30.51], [-4.14, 8.95, 41.5], [-4.41, 3.93, 41.51], [-2.66, 11.03, 41.55], [-1.53, 8.02, 41.55], [-5.91, 6.44, 39.97], [-2.64, 6.44, 39.97], [0.09, 7.98, 39.45], [-2.09, 9.52, 39.45], [-4.04, 4.46, 39.1], [-4.51, 8.42, 39.1], [-6.68, 5.35, 37.72], [-1.87, 7.54, 37.72], [-2.1, 4.9, 37.36], [-4.28, 6.44, 37.36], [-0.47, 9.51, 36.82], [-3.72, 9.54, 36.83], [-6.39, 5.72, 35.25], [-2.13, 7.16, 35.22], [-4.9, 7.91, 35.23], [-3.64, 4.98, 35.23], [-3.71, 9.54, 33.7], [-0.44, 9.46, 33.71], [-2.08, 4.9, 33.06], [-4.25, 6.46, 33.11], [-1.83, 7.57, 32.72], [-6.58, 5.28, 32.79], [-4.49, 8.43, 31.35], [-4.09, 4.41, 31.46], [0.08, 8.03, 30.85], [-2.1, 9.57, 30.94], [-2.62, 6.36, 30.6], [-5.9, 6.36, 30.57]], "largest_force_eV_per_A": 0.044}, "notes_on_the_results": {"warnings": ["The joined cell has rearranged, moving an atom of Al in AlSb by 1.5 Å, and another search could end elsewhere.", "The crystals have begun to react or mix, and the values include that. These atoms have lost at least half of their shortest bonds to their own crystal, and are bonded to the other: 1 Al of AlSb (from Sb to Si)."]}, "run_times": ["structure search with the learned potential PET-MAD and D3 (130 atoms): 291 s on 16 vCPUs (AMD EPYC).", "r²SCAN+rVV10 potentials and edges of a bulk crystal in our DFT code (2 atoms): 8 s on 16 vCPUs (AMD EPYC).", "HSE06 band edges of a bulk crystal in our DFT code (2 atoms): 15 s on 16 vCPUs (AMD EPYC).", "r²SCAN+rVV10 relaxation of a slab in our DFT code, 7 runs (64 to 130 atoms): 40 to 538 s each on 16 vCPUs (AMD EPYC, Intel Xeon).", "r²SCAN+rVV10 single point of a slab in our DFT code, 7 runs (64 to 130 atoms): 39 to 447 s each on 16 vCPUs (AMD EPYC, Intel Xeon)."]}